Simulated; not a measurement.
{"formula": "Y8Ge5Te", "space_group": "I-4", "property": "plasma frequency and Fermi velocity", "method": {"name": "r²SCAN", "program": "The DFT code and BoltzTraP2 26.3.1", "known_error": "In our tests on 28 metals, its plasma frequencies missed the measured ones by 13% in the median and were mostly too high, most of all in the magnets Fe and FeSn, at 1.7 and 2.6 times the measured."}, "notes": ["BoltzTraP2 interpolated the bands from 242 irreducible k-points. The sums over the Fermi surface are at 300 K, without spin–orbit coupling. The plasma frequency is Drude's, unscreened. All electrons are taken to have one mean free path λ, which isn't calculated. Correlations that make electrons heavier are left out.", "These are the figures of the magnetic order that is given, and can change much with that order."], "caution": "The crystal's structure or ground state is in some doubt; see the notes after the results.", "structure": {"cell": {"a": 8.944, "c": 8.825}, "sites": [["Y", "8g", 0.0666, 0.3108, 0.9353], ["Y", "8g", 0.0698, 0.1704, 0.3133], ["Ge", "2a", 0, 0, 0], ["Ge", "8g", 0.1319, 0.2507, 0.6233], ["Te", "2c", 0, 0.5, 0.25]], "relaxed_in": "r²SCAN", "starting_structure": "a guess, made by putting other elements into a known structure and scaling its cell"}, "values": {"plasma_frequency_eV": 1.43, "rms_fermi_velocity_1e5_m_per_s": 1.96, "resistivity_times_mean_free_path_1e-16_ohm_m2": 50.3, "lowest_plasma_frequency_eV": 1.34, "highest_plasma_frequency_eV": 1.61, "resistivity_times_mean_free_path_along_best_axis_1e-16_ohm_m2": 40.8, "resistivity_times_mean_free_path_along_worst_axis_1e-16_ohm_m2": 56.9, "spin_polarisation_of_current_percent": 90}, "ground_state": {"method": "r²SCAN", "program": "dft", "energy_above_hull_meV_per_atom": 49, "magnetic_order": "ferromagnetic"}, "notes_on_the_results": {"notes": ["The plasma frequency is 1.34 eV in the ab plane and 1.61 along c, with a root mean square of 1.43.", "The resistivity times λ is 56.9 × 10⁻¹⁶ Ω m² in the ab plane and 40.8 along c, with a harmonic mean of 50.3.", "The mean plasma frequency is 1.40 eV for the majority spin and 0.31 eV for the minority spin, which add in squares. In these sums the two spins have 0.47 and 0.05 states per eV and atom, with root-mean-square velocities of 2.01 and 1.39 × 10⁵ m/s. With one relaxation time, the current's spin polarisation is 90%, in favour of the majority spin.", "The remaining notes are on the crystal's structure and ground state.", "DFT often gives a metal weak moments that the real one lacks, so this one's may not be real."]}, "run_times": {"this_property": ["r²SCAN single point with band energies, 5 runs (14 atoms, 256 k-points, spin-polarised): from 34 s (bands at 36 k-points) to 99 s (bands at 320 k-points) on 16 vCPUs (AMD EPYC), summing to 5.8 min.", "BoltzTraP2, band interpolation and Boltzmann transport, 3 runs (14 atoms, 18 bands): from 6 s (36 irreducible k-points) to 6 s (242 irreducible k-points) on 4 vCPUs (AMD EPYC), summing to 18 s.", "Together these used 95 vCPU-minutes."]}}